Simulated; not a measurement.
{"solid": "TiCl4", "about": "A crystal that was tested as a rival to conductors in their atomic layer deposition. It may be unstable, or no solid at these temperatures. It was relaxed from a database's structure, with no shaking. No other forms were searched, so this needn't be the lowest or the usual one.", "method": "Plane-wave PAW DFT, with no Hubbard U or spin–orbit coupling. rev-vdW-DF2 made the structures, and the other functionals are single points on those. Each energy had a search for lower electronic states, and is extrapolated to no smearing. optB88-vdW is close kin to rev-vdW-DF2, so their agreement shows little, and RPBE has no dispersion, which leaves layered and molecular crystals strained or unbound. Every functional's thermal terms come from rev-vdW-DF2's harmonic phonons (by phonopy), at a fixed volume, with no electronic, magnetic or configurational entropy. Melting, sublimation and other changes of phase are ignored.", "lab_check": "This sort of solid hasn't been checked against measurements here.", "formation_in_eV_an_atom": {"from": "solid Ti and Cl₂ as an ideal gas at 1 bar", "static_energy": {"rev-vdW-DF2": -1.747, "r²SCAN+rVV10": -1.888, "optB88-vdW": -1.828, "RPBE": -1.586}, "agreement_on_that": "The methods agree on the sign, and range over 0.30 eV an atom, or 17% of their mean.", "enthalpy_at_298_K": {"rev-vdW-DF2": -1.729, "r²SCAN+rVV10": -1.87, "optB88-vdW": -1.81, "RPBE": -1.568}, "free_energy_at_200_°C": {"rev-vdW-DF2": -1.461, "r²SCAN+rVV10": -1.603, "optB88-vdW": -1.543, "RPBE": -1.301}, "free_energy_at_300_°C": {"rev-vdW-DF2": -1.407, "r²SCAN+rVV10": -1.548, "optB88-vdW": -1.488, "RPBE": -1.246}, "free_energy_at_400_°C": {"rev-vdW-DF2": -1.354, "r²SCAN+rVV10": -1.495, "optB88-vdW": -1.435, "RPBE": -1.193}}, "in_rev-vdW-DF2": {"space_group": "P2_1/c (14)", "volume_in_Å³_an_atom": 29.93, "shortest_distances_in_Å": {"Cl–Ti": 2.18}, "structure": {"cell": {"a_Å": 9.703, "b_Å": 6.494, "c_Å": 9.713, "alpha": 90.0, "beta": 102.061, "gamma": 90.0}, "fractional_positions": "Ti 0.2504 0.9223 0.1320; Ti 0.7496 0.4223 0.3680; Ti 0.7496 0.0777 0.8680; Ti 0.2504 0.5777 0.6320; Cl 0.4312 0.9236 0.3082; Cl 0.5688 0.4236 0.1918; Cl 0.5688 0.0764 0.6918; Cl 0.4312 0.5764 0.8082; Cl 0.1892 0.8945 0.5749; Cl 0.8108 0.3945 0.9251; Cl 0.8108 0.1055 0.4251; Cl 0.1892 0.6055 0.0749; Cl 0.0760 0.4169 0.6950; Cl 0.9240 0.9169 0.8050; Cl 0.9240 0.5831 0.3050; Cl 0.0760 0.0831 0.1950; Cl 0.3074 0.4204 0.4536; Cl 0.6926 0.9204 0.0464; Cl 0.6926 0.5796 0.5464; Cl 0.3074 0.0796 0.9536"}, "phonons": {"atoms_in_the_supercell": 40, "highest_in_cm⁻¹_with_no_LO–TO_splitting": 497, "zero_point_energy_in_eV_an_atom": 0.034, "entropy_at_298_K_in_J/K_a_mole_of_formula_units": 202.6}}, "Kohn–Sham_gap_in_eV_on_the_k-mesh,_which_can_miss_the_band_edges_or_a_crossing": {"rev-vdW-DF2": 3.24, "r²SCAN+rVV10": 3.63, "optB88-vdW": 3.24, "RPBE": 3.33}, "doubts": ["Some of these results are doubtful; see the notes after them."], "notes_on_the_results": {"doubts": ["0.4% of its modes are imaginary, down to 27i cm⁻¹, so either this structure would distort or the supercell or its k-mesh is too small. They count as 50 cm⁻¹, which makes its entropy doubtful."]}, "run_times": ["rev-vdW-DF2 relaxation of a crystal (20 atoms): 16 s on 16 vCPUs (AMD EPYC).", "rev-vdW-DF2 single point, with a search for lower electronic states (20 atoms): 12 s on 16 vCPUs (AMD EPYC).", "r²SCAN+rVV10 single point, with a search for lower electronic states (20 atoms): 21 s on 16 vCPUs (AMD EPYC).", "optB88-vdW single point, with a search for lower electronic states (20 atoms): 15 s on 16 vCPUs (AMD EPYC).", "RPBE single point, with a search for lower electronic states (20 atoms): 13 s on 16 vCPUs (AMD EPYC).", "rev-vdW-DF2 forces for phonopy's finite displacements, in the DFT code (40 atoms): 99 s on 16 vCPUs (AMD EPYC)."]}